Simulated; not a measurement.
{"series": "Ordered monolayers: R–NH₂ → RNH₂*; bare NiAl(110); 4.33 molecules per nm²", "what_changes": "the tail", "about": "These values are gathered from the members' own records, and the series may have further members that aren't given here. A pair of members is compared in the methods that have both. The methods disagree on it if two put it in opposite orders, each by more than any stated margin, and it's otherwise too close to tell if one is within that margin. Signs are counted likewise. A percentage is null where the mean size is within the margin. Agreement between methods doesn't show that they're right.", "quantities": [{"quantity": "the energy of the equation, per molecule, in eV", "methods_and_checks": ["Plane-wave PAW DFT in VASP 6.6.1, at 0 K with no vibrations. rev-vdW-DF2 relaxed the structures, and r²SCAN+rVV10, optB88-vdW and BEEF-vdW are single points on those. These calculations missed our marks against measured monolayers, as their changes of work function are off by 69 to 87%, mostly too negative, and their energies are unchecked. A second, harder search of 55 random layers found a packing over 0.1 eV lower for 3 of them, by up to 0.3 eV (16%). It moved their changes of work function, which depend strongly on the packing, by about 0.14 eV (12%) on average, and by up to 1.6 eV."], "members": [{"member": "R = butyl", "rev-vdW-DF2": -1.04, "r²SCAN+rVV10": -1.06, "optB88-vdW": -1.18, "BEEF-vdW": -0.71}, {"member": "R = phenyl", "rev-vdW-DF2": -0.9, "r²SCAN+rVV10": -0.96, "optB88-vdW": -1.05, "BEEF-vdW": -0.56}, {"member": "R = octyl", "rev-vdW-DF2": -1.36, "r²SCAN+rVV10": -1.37, "optB88-vdW": -1.61, "BEEF-vdW": -1.06}, {"member": "R = dodecyl", "rev-vdW-DF2": -1.7, "r²SCAN+rVV10": -1.71, "optB88-vdW": -2.1, "BEEF-vdW": -1.28}, {"member": "R = octadecyl", "rev-vdW-DF2": -2.24, "r²SCAN+rVV10": -2.27, "optB88-vdW": -2.86, "BEEF-vdW": -1.69}], "agreement": {"margin": 0.1, "all methods": {"on_each_member's_sign": {"agree": 5, "disagree": 0}, "on_each_pair's_order": {"agree": 9, "disagree": 0, "too_close_to_tell": 1}}, "r²SCAN+rVV10 against rev-vdW-DF2": {"on_each_member's_sign": {"agree": 5, "disagree": 0}, "on_each_pair's_order": {"agree": 9, "disagree": 0, "too_close_to_tell": 1}, "mean_difference": -0.026, "mean_absolute_difference_as_percent_of_the_mean_size": 1.8, "mean_absolute_difference_in_changes_between_members_as_percent_of_their_mean_size": 3.6}, "optB88-vdW against rev-vdW-DF2": {"on_each_member's_sign": {"agree": 5, "disagree": 0}, "on_each_pair's_order": {"agree": 10, "disagree": 0}, "mean_difference": -0.312, "mean_absolute_difference_as_percent_of_the_mean_size": 21.5, "mean_absolute_difference_in_changes_between_members_as_percent_of_their_mean_size": 36.2}, "BEEF-vdW against rev-vdW-DF2": {"on_each_member's_sign": {"agree": 5, "disagree": 0}, "on_each_pair's_order": {"agree": 10, "disagree": 0}, "mean_difference": 0.388, "mean_absolute_difference_as_percent_of_the_mean_size": 26.8, "mean_absolute_difference_in_changes_between_members_as_percent_of_their_mean_size": 17.7}}}, {"quantity": "the change of work function, in eV", "methods_and_checks": ["Plane-wave PAW DFT in VASP 6.6.1, at 0 K with no vibrations. rev-vdW-DF2 relaxed the structures, and r²SCAN+rVV10, optB88-vdW and BEEF-vdW are single points on those. These calculations missed our marks against measured monolayers, as their changes of work function are off by 69 to 87%, mostly too negative, and their energies are unchecked. A second, harder search of 55 random layers found a packing over 0.1 eV lower for 3 of them, by up to 0.3 eV (16%). It moved their changes of work function, which depend strongly on the packing, by about 0.14 eV (12%) on average, and by up to 1.6 eV."], "members": [{"member": "R = butyl", "rev-vdW-DF2": -2.89, "r²SCAN+rVV10": -3.04, "optB88-vdW": -2.88, "BEEF-vdW": -2.89}, {"member": "R = phenyl", "rev-vdW-DF2": -2.14, "r²SCAN+rVV10": -2.26, "optB88-vdW": -2.12, "BEEF-vdW": -2.12}, {"member": "R = octyl", "rev-vdW-DF2": -2.92, "r²SCAN+rVV10": -3.07, "optB88-vdW": -2.92, "BEEF-vdW": -2.91}, {"member": "R = dodecyl", "rev-vdW-DF2": -2.9, "r²SCAN+rVV10": -3.05, "optB88-vdW": -2.91, "BEEF-vdW": -2.9}, {"member": "R = octadecyl", "rev-vdW-DF2": -2.86, "r²SCAN+rVV10": -2.99, "optB88-vdW": -2.81, "BEEF-vdW": -2.87}], "agreement": {"margin": 0.3, "all methods": {"on_each_member's_sign": {"agree": 5, "disagree": 0}, "on_each_pair's_order": {"agree": 4, "disagree": 0, "too_close_to_tell": 6}}, "r²SCAN+rVV10 against rev-vdW-DF2": {"on_each_member's_sign": {"agree": 5, "disagree": 0}, "on_each_pair's_order": {"agree": 4, "disagree": 0, "too_close_to_tell": 6}, "mean_difference": -0.14, "mean_absolute_difference_as_percent_of_the_mean_size": 5.1, "mean_absolute_difference_in_changes_between_members_as_percent_of_their_mean_size": 5.0}, "optB88-vdW against rev-vdW-DF2": {"on_each_member's_sign": {"agree": 5, "disagree": 0}, "on_each_pair's_order": {"agree": 4, "disagree": 0, "too_close_to_tell": 6}, "mean_difference": 0.014, "mean_absolute_difference_as_percent_of_the_mean_size": 0.7, "mean_absolute_difference_in_changes_between_members_as_percent_of_their_mean_size": 8.8}, "BEEF-vdW against rev-vdW-DF2": {"on_each_member's_sign": {"agree": 5, "disagree": 0}, "on_each_pair's_order": {"agree": 4, "disagree": 0, "too_close_to_tell": 6}, "mean_difference": 0.004, "mean_absolute_difference_as_percent_of_the_mean_size": 0.3, "mean_absolute_difference_in_changes_between_members_as_percent_of_their_mean_size": 4.4}}}]}